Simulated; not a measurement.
{"formula": "Ba3SiN3H", "space_group": "Cmce", "property": "orbital make-up of the electronic states", "method": {"name": "r²SCAN, with Löwdin's projections of the states", "program": "our DFT code", "known_error": "In our tests on 61 crystals, our DFT code and VASP agreed within 0.05 eV on a centre and 1 point on a share nine times in ten, but another choice of orbitals often changes a share by 10 to 60% of itself, and typically moves a centre by 0.1 eV, or by 0.3 for an early metal's d and 0.7 for a metal's p."}, "notes": ["Our DFT code projects the states on free atoms' orbitals, made orthogonal by Löwdin's method, and our own script averages over energy, so counts and shares are approximate.", "A shell's centre is the mean energy of the middle 80% of its filled states, over all its element's atoms, and its marks are the means around their 10% and 90% points. Its count includes its share of the bonds, so a formally empty shell has one too.", "What a shell has below the lowest energy that is counted, as in the 2s bands of N, O and F, is left out, so its count can be short.", "Energies are from the valence-band top, and states are counted down to −12 eV, or −17 for Ba 5p. A shell may have gaps between its marks, so its centre is a mean and needn't be a level. Weight in a distant band can pull a mark far out, and the centre too.", "The shares of the highest filled and the lowest empty state are means over any states that are degenerate with them. Those within 0.3 eV can differ, since a flatter band nearby can outweigh that state.", "The rest of the states lies in shells that aren't named, such as most elements' outer s, or in no orbital, as between the atoms. Most metals' empty p shells aren't projected on, so their neighbours' counts and shares take in part of that weight.", "The empty d shell of Ba is projected on for the shares, and not for the counts.", "The d shell of Ba is wide enough to take in part of the neighbours' states, so its weight in the filled states can be too high.", "These states are calculated without spin–orbit coupling, which would split Ba 5p.", "The remaining notes are on the crystal's structure and ground state.", "The gap in r²SCAN is typically 20 to 30% too narrow, by our tests."], "values": {"filled_shells": {"Ba 5p": {"electrons_per_atom": 5.9, "centre_eV": -12.52, "lower_mark_eV": -13.8, "upper_mark_eV": -11.5}, "Si 3p": {"electrons_per_atom": 1.2, "centre_eV": -4.15, "lower_mark_eV": -9.4, "upper_mark_eV": -1.9}, "N 2p": {"electrons_per_atom": 4.7, "centre_eV": -1.75, "lower_mark_eV": -4.7, "upper_mark_eV": -0.5}, "H 1s": {"electrons_per_atom": 1.6, "centre_eV": -2.94, "lower_mark_eV": -3.4, "upper_mark_eV": -2.1}}, "shares_within_0.3_eV_of_the_valence_band_top_percent": {"N 2p": 79, "Ba 5d": 14, "the rest": 6}, "shares_within_0.3_eV_of_the_conduction_band_bottom_percent": {"Ba 5d": 83, "N 2p": 7, "Si 3p": 1, "H 1s": 1, "the rest": 9}, "shares_of_the_highest_filled_state_percent": {"N 2p": 83, "Ba 5d": 11, "the rest": 5}, "shares_of_the_lowest_empty_state_percent": {"Ba 5d": 87, "N 2p": 6, "Si 3p": 1, "the rest": 6}}, "structure": {"cell": {"a": 5.649, "b": 11.815, "c": 18.027}, "sites": [["Ba", "8f", 0, 0.0621, 0.136], ["Ba", "8f", 0, 0.14, 0.5247], ["Ba", "8f", 0, 0.2466, 0.8179], ["Si", "8f", 0, 0.0629, 0.6932], ["N", "8e", 0.25, 0.4639, 0.25], ["N", "8f", 0, 0.0272, 0.3844], ["N", "8f", 0, 0.2082, 0.6663], ["H", "8f", 0, 0.1361, 0.9701]], "relaxed_in": "r²SCAN", "starting_structure": "a guess, made by putting other elements into another crystal's structure, and relaxing or resizing it with learned potentials"}, "ground_state": {"method": "r²SCAN", "program": "our DFT code", "energy_above_hull_meV_per_atom": 0, "magnetic_order": "none"}, "notes_on_the_results": {"notes": ["The highest energy at which Ba 5p holds most of the states is −11.27 eV, and the next band begins 3.50 eV above that."]}, "run_times": {"this_property": ["Our DFT code, r²SCAN single point with density of states, 2 runs (32 atoms, 75 k-points, 363-point k-mesh for the density of states): 2.0 to 2.3 min each on 16 vCPUs (Intel Xeon).", "Of these, the runs added for the analysis of the shells (methods run: r²SCAN) used 36 vCPU-minutes.", "Of these, the runs added for the analysis of the band edges (methods run: r²SCAN) used 33 vCPU-minutes.", "A calculation may also rest on runs that weren't added for it."]}}